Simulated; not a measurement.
{"property": "how strain changes a point defect's energies", "host": "germanium", "formula": "Ge", "defect": "As on a site of Ge paired with an interstitial F", "symbol": "As_Ge–F_i", "method": "Plane-wave PAW DFT, in a supercell of 256 sites with one k-point away from Γ, Gaussian smearing of 0.01 eV and no symmetry, at 0 K and without vibrations, dispersion or spin–orbit coupling. Each charge starts from its own lowest site, structure and spin, which a search of many sites, rebonded shapes and random moves had found in r²SCAN and HSE06, without strain and with an older build. HSE06 relaxed the atoms to 0.005 eV/Å without strain, and to 0.01 at each strain of the series. DD-r²SCAN and r²SCAN each moved the atoms again, without strain. Each method has its own lattice and elastic constants, and its cutoff's middle is 510 eV in HSE06, 570 eV in DD-r²SCAN and 570 eV in r²SCAN. DD-r²SCAN is a dielectric-dependent global hybrid on r²SCAN, whose 5.8% of exact exchange is the inverse of r²SCAN's optical permittivity. Each relaxed cell was searched for lower electronic states. A strained one starts from the unstrained structure and magnetic order, so another form may come lower under strain. Dipoles come from the stress less the perfect supercell's, averaged over the defect's own symmetry.", "known_error": "Against measurements, and as a share of their mean size, HSE06 missed the volumes of 12 dopants in Si, Ge, GaAs and diamond by 20% on average, the pressure shifts of 16 levels in Si, Ge, GaAs and InP by 19%, and the traceless dipoles of 6 defects in Si and diamond by 26%, with every clear sign right. Most of those levels' shifts are largely the band's own. No other host was checked, and so no oxide or nitride.", "definitions": "Strain and stress are positive in tension. The conventional cell's a lies along x and its b in the plane of x and y, and tensors are listed as xx, yy, zz, yz, xz and xy. The elastic dipole is minus the formation energy's slope in the strain, with the atoms' chemical potentials fixed. The relaxation volume is that energy's slope in the pressure, where 1 Å³ is 6.24 meV/GPa. It's the crystal's change of volume at a fixed number of sites. An atom's listed neighbours are only its nearest, and may leave out bonds that are over about a tenth longer. Germanium's gap and conduction edge are taken at L, as in the real crystal, though a method can put Γ lower. Under biaxial strain the crystal is a film on the named plane with a free face, and under uniaxial stress a bar along the named direction with free sides, both by linear elasticity. Slopes are for the printed orientation under each equivalent plane or direction. The series takes at each sign the one that lowers the energy most, as if the defect could turn.", "notes": ["In this host relaxation volumes, and the slopes that follow from them, depend on the supercell's size. In r²SCAN a larger supercell changed 9 of 13 tested states' relaxation volumes in this host by 12 to 36%."], "host_crystal": {"space_group": "Fd-3m", "a_b_c_Å": {"HSE06": [5.686, 5.686, 5.686], "DD-r²SCAN": [5.667, 5.667, 5.667], "r²SCAN": [5.676, 5.676, 5.676]}, "volume_per_atom_Å3": {"HSE06": 22.98, "DD-r²SCAN": 22.75, "r²SCAN": 22.86}, "bulk_modulus_GPa": {"HSE06": 72, "DD-r²SCAN": 74, "r²SCAN": 72}, "elastic_constants_in_HSE06_GPa": {"C11": 128, "C12": 44, "C44": 68}, "band_gap_eV": {"HSE06": 0.74, "DD-r²SCAN": 0.67, "r²SCAN": 0.43}, "gap_under_pressure_meV_per_GPa": {"HSE06": 51.2, "DD-r²SCAN": 48.4, "r²SCAN": 46.5}}, "states": [{"charge": 0, "net_spin_μB": 0, "structure_in_HSE06": {"point_group_within_0.04_Å": "3m", "in_words": "One As has 3 Ge at 2.49 Å and 1 Ge at 2.72 Å, and lies on a site of Ge, which in the perfect crystal has 4 neighbours at a mean 2.46 Å. One F lies between the sites, with 1 Ge at 1.99 Å. The host's other largest moves are Ge by 0.33 Å.", "nearest_atoms_Å": ["As -1.36 -1.36 1.36", "F 1.36 1.36 -1.36", "Ge 0.21 0.21 -0.21", "Ge 0.00 -2.83 2.83", "Ge -2.83 -2.83 0.00", "Ge -2.83 0.00 2.83"]}, "Bader_charges_and_volumes_in_HSE06": "As -0.50 e and 27.8 Å³; F -0.86 e and 11.1 Å³", "elastic_dipole_eV": {"HSE06": [4.0, 4.0, 4.0, -0.3, -0.3, 0.3], "DD-r²SCAN": [4.3, 4.3, 4.3, -0.3, -0.3, 0.3], "r²SCAN": [4.2, 4.2, 4.2, -0.3, -0.3, 0.3]}, "relaxation_volume_Å3": {"HSE06": 8.8, "DD-r²SCAN": 9.3, "r²SCAN": 9.4}, "slopes_of_the_formation_energy": {"meV_per_%_of_biaxial_strain": {"(0 0 1), (0 1 0), (1 0 0)": {"HSE06": -52, "DD-r²SCAN": -56, "r²SCAN": -55}}, "meV_per_%_of_strain_under_uniaxial_stress": {"[1 1 0], [1 0 -1], [0 1 -1]": {"HSE06": -29, "DD-r²SCAN": -30, "r²SCAN": -30}, "[1 -1 0], [0 1 1], [1 0 1]": {"HSE06": -22, "DD-r²SCAN": -24, "r²SCAN": -24}}}}], "agreement_of_the_methods": "Each of the defect's volumes and slopes has 3 methods. Of the 4 that aren't close to zero, they agree on every sign, and their range is a median 6% of the largest size.", "series_in_HSE06": {"hydrostatic_pressure": {"volume_change_%": [-1.5, 0.0, 1.5], "pressure_GPa": [1.12, 0.0, -1.04], "band_gap_eV": [0.796, 0.74, 0.686], "charge_0": {"change_in_formation_energy_meV": [61, 0, -59], "mean_distance_from_As_to_its_4_nearest_Ge_Å": [2.529, 2.546, 2.563], "mean_distance_from_F_to_its_1_nearest_Ge_Å": [2.001, 1.994, 1.981]}}, "biaxial_strain_on_(0 0 1)_unless_another_is_named": {"strain_%": [-2.0, -1.0, 0.0, 1.0, 2.0], "stress_GPa": [-3.05, -1.47, 0.0, 1.36, 2.62], "volume_change_per_unit_strain": 1.3, "band_gap_eV": [0.714, 0.735, 0.74, 0.598, 0.45], "charge_0": {"change_in_formation_energy_meV": [105, 52, 0, -52, -104], "mean_distance_from_As_to_its_4_nearest_Ge_Å": [2.517, 2.531, 2.546, 2.56, 2.576], "mean_distance_from_F_to_its_1_nearest_Ge_Å": [2.013, 2.004, 1.994, 1.985, 1.974]}}, "uniaxial_stress_along_[1 1 0]_unless_another_is_named": {"strain_%": [-1.0, 0.0, 1.0], "stress_GPa": [-1.42, 0.0, 1.35], "volume_change_per_unit_strain": 0.64, "band_gap_eV": [0.639, 0.74, 0.615], "charge_0": {"direction": ["[1 -1 0]", null, "[1 1 0]"], "change_in_formation_energy_meV": [22, 0, -30], "mean_distance_from_As_to_its_4_nearest_Ge_Å": [2.54, 2.546, 2.555], "mean_distance_from_F_to_its_1_nearest_Ge_Å": [1.996, 1.994, 1.985]}}}, "run_times": ["HSE06 relaxation and search for lower states of the perfect supercell, in the DFT code (256 atoms): 115 s on one H200.", "HSE06 relaxation and search for lower states, in the DFT code (257 atoms): 126 s on one H200.", "HSE06 relaxations and searches for lower states under strain of the perfect supercell, in the DFT code (256 atoms): 223 s on one H100.", "HSE06 relaxations and searches for lower states under strain of the perfect supercell, in the DFT code, 3 runs (256 atoms): 217 to 415 s each on one H200.", "HSE06 relaxations and searches for lower states under strain, in the DFT code (257 atoms): 986 s on one H200.", "DD-r²SCAN relaxation and search for lower states of the perfect supercell, in the DFT code (256 atoms): 132 s on one H200.", "DD-r²SCAN relaxation and search for lower states, in the DFT code (257 atoms): 149 s on one H200.", "r²SCAN relaxation and search for lower states of the perfect supercell, in the DFT code (256 atoms): 295 s on 32 vCPUs (AMD EPYC).", "r²SCAN relaxation and search for lower states, in the DFT code (257 atoms): 395 s on 32 vCPUs (AMD EPYC)."]}